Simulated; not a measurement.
{"material": "Pm-3m ScPd₃(111) on P-3m1 Ge₂Sb₂Te₅(0001)", "family": "metals on semiconductors and insulators", "design": {"substrate": "Ge2Sb2Te5", "film": "ScPd3", "fit": 1}, "method": "One abrupt interface between two stoichiometric slabs in vacuum, at 0 K, with the film strained to the substrate. Indices are on the axes of each space group's standard setting. Each crystal was relaxed beforehand in r²SCAN+rVV10 in VASP. The learned potential PET-MAD ranked its faces and endings, and with D3 chose the arrangement, and but for magnetic metals and some other magnets set the film's thinning and inner displacements and each slab's far face, which DFT holds as they are. r²SCAN+rVV10 in our DFT code (PAW, 480 eV, dipole correction) relaxed up to 6 Å on each side of the interface, and the same atoms of each slab alone, for up to three pairs of endings. The values are those of the pair with the highest work of separation less the cost of its two cuts, which is the potential's less what the bare slabs gain in DFT. Band edges are those of the unstrained bulk crystals in HSE06, plus any spin–orbit shift from r²SCAN in VASP, lined up by the atoms' potentials in each slab's middle, and followed to the interface along any field there.", "check_against_measurements": {"summary": "The barriers were compared with published measurements on 249 pairs, whatever face was measured and with a pair's two barriers related by its measured gap, and were 0.45 eV off for electrons and 0.53 for holes (root mean square), with the largest misses on wide gaps. Their differences between two substrates under one metal beat predicting none, though for electrons only narrowly without the gaps of over 5 eV, but those between two metals on one substrate didn't: they were 0.44 eV off against 0.38, though 70% of those measured at 0.2 eV or more had the right sign. The works were compared with those of 62 pairs, mostly from liquid drops on ceramics or glass and then raised by 28% (the median by which the solid metals' calculated surface energies exceed their liquids' measured surface tensions), and were 0.76 J/m² too high on average, most of all on nitrides, SiC and diamond, and their differences were worse than predicting none (1.04 against 0.54 J/m²). The dipole is unchecked. Where two metals' barriers were calculated to differ by 0.65 eV or more, the measured difference was typically a third of that, so a ranking of metals is the calculation's, and may not hold in real contacts. The 25 electron barriers that were calculated at 0.6 eV or less, with 1.5 eV or more for holes, were 0.5 eV too low on average. About a fifth of the library was added after this comparison: most of its magnets, ordered alloys and semimetals, every crystal of over 24 atoms, and those with Pr, Nd or a noble gas. Eleven electron barriers with those metals, seven of them Cr's, were then 0.77 eV off, or 0.43 without Cr on BN, which was 2.2 eV too low. Three more were stopped unfinished.", "properties": {"electron barrier": {"bar": "missed, with an error in a change of substrate of 0.63 eV, against a bar of 0.40 and 1.31 for predicting no change", "least_change_taken_as_resolved": "0.65 eV"}, "hole barrier": {"bar": "missed, with an error in a change of substrate of 0.80 eV, against a bar of 0.40 and 1.71 for predicting no change", "least_change_taken_as_resolved": "0.8 eV"}}, "failed": {"a barrier's change between two metals on one substrate": "an error of 0.44 eV, against a bar of 0.40 and 0.38 for predicting no change", "work of separation": "an error in a change of 1.04 J/m², against a bar of 0.45 and 0.54 for predicting no change"}}, "known_limit": "Against measurements of liquid metals on crystals with a gap, this method's works of separation did worse than predicting no change. They are those of ideal, clean faces, and can be many times the measured ones, above all on diamond, SiC and nitrides.", "warnings": ["Spin–orbit coupling may close or invert Ge₂Sb₂Te₅'s gap, which these edges don't allow for, so they may be out by a few tenths of an eV.", "Ge₂Sb₂Te₅ is a small ordered cell, which stands for a crystal whose mixed atoms are usually disordered. Its gap and band edges may differ from a random one's by a few tenths of an eV.", "Nothing tests how far the two crystals would react in time, or whether this interface could be grown. Other faces, endings or oxygen contents can give very different values."], "caution": "Some of these results are doubtful; see the notes after them.", "substrate": {"formula": "Ge2Sb2Te5", "space_group": "P-3m1", "lattice_lengths_A": [4.243, 4.243, 17.33], "face": "(0001)", "cells_in_the_ending": 1, "outer_planes_before_relaxing": "Te, Sb at 1.7 Å", "on_the_relaxed_bare_face": "each element's outermost atom lies at a depth of 0.0 Å for Te, 1.7 Å for Sb and 5.4 Å for Ge", "hse06_gap_eV": 0.33, "r2scan_rvv10_gap_without_spin_orbit_coupling_eV": 0.37, "spin_orbit_coupling_included": true, "bare_ionisation_energy_eV": 4.66, "bare_electron_affinity_eV": 4.33}, "film": {"formula": "ScPd3", "space_group": "Pm-3m", "lattice_lengths_A": [3.966, 3.966, 3.966], "face": "(111)", "cells_in_the_ending": 1, "outer_planes_before_relaxing": "ScPd₃, ScPd₃ at 2.3 Å", "on_the_relaxed_bare_face": "each element's outermost atom lies at a depth of 0.0 Å for Pd and 0.1 Å for Sc", "note": "The lattice lengths are the unstrained crystal's, and the bare levels the strained film's.", "bare_work_function_eV": 4.51}, "fit": "4 cells of ScPd₃(111) on 7 of Ge₂Sb₂Te₅(0001), with [01-1] along [5-4-10], in 109.2 Å² and 222 atoms; the film is strained by +0.1% and +0.1% in the plane and +0.2% along its normal", "values": {"electron_barrier_eV": -0.06, "hole_barrier_eV": 0.39, "work_of_separation_J_per_m2": 1.47, "shortest_distance_across_A": 2.56, "interface_dipole_eV": 0.25}, "standard_errors": {"electron_barrier_eV": 0.2, "hole_barrier_eV": 0.2, "interface_dipole_eV": 0.2}, "definitions": {"electron_barrier_eV": "The substrate's conduction edge less the Fermi level.", "hole_barrier_eV": "The Fermi level less the substrate's valence edge.", "work_of_separation_J_per_m2": "The energy to part the interface into two relaxed slabs, with the film still strained.", "shortest_distance_across_A": "The shortest distance between an atom of the substrate and one of the film.", "interface_dipole_eV": "How far joining raises the film's levels against the substrate's, from where a common vacuum level puts them.", "standard_errors": "Rough allowances for tied endings, a field in a slab, charge in r²SCAN's bands or a semimetal's gap on the k-mesh. They aren't statistical, and leave out the method's own error."}, "search": ["the learned potential PET-MAD, with D3's dispersion, relaxed 32 placings, and has a work of separation of 1.51 J/m² for this one", "Ge₂Sb₂Te₅ ends, before relaxing and in one cell of its face, in Te, Sb at 1.7 Å", "ScPd₃ ends, before relaxing and in one cell of its face, in ScPd₃, ScPd₃ at 2.3 Å"], "other_endings": [], "bonding": "shortest distance across 2.56 Å (Pd–Te, the film's atom first); contacts within 1.17 times their covalent radii and 0.7 Å of both atoms' shortest: Pd–Te 11.0 per nm² at 2.56–2.93 Å, Sc–Te 2.7 per nm² at 2.87–2.98 Å", "structure": {"cell_A": [[-2.122, 11.024, 0.0], [-8.487, -7.35, 0.0], [0.0, 0.0, 60.48]], "symbols": "Te Sb Te Ge Te Ge Te Sb Te Te Sb Te Ge Te Ge Te Sb Te Te Sb Te Ge Te Ge Te Sb Te Te Sb Te Ge Te Ge Te Sb Te Te Sb Te Ge Te Ge Te Sb Te Te Sb Te Ge Te Ge Te Sb Te Te Sb Te Ge Te Ge Te Sb Te Te Sb Te Ge Te Ge Te Sb Te Te Sb Te Ge Te Ge Te Sb Te Te Sb Te Ge Te Ge Te Sb Te Te Sb Te Ge Te Ge Te Sb Te Te Sb Te Ge Te Ge Te Sb Te Te Sb Te Ge Te Ge Te Sb Te Te Sb Te Ge Te Ge Te Sb Te Sc Pd Pd Pd Sc Pd Pd Pd Sc Pd Pd Pd Sc Pd Pd Pd Sc Pd Pd Pd Sc Pd Pd Pd Sc Pd Pd Pd Sc Pd Pd Pd Sc Pd Pd Pd Sc Pd Pd Pd Sc Pd Pd Pd Sc Pd Pd Pd Sc Pd Pd Pd Sc Pd Pd Pd Sc Pd Pd Pd Sc Pd Pd Pd Sc Pd Pd Pd Sc Pd Pd Pd Sc Pd Pd Pd Sc Pd Pd Pd Sc Pd Pd Pd Sc Pd Pd Pd Sc Pd Pd Pd Sc Pd Pd Pd", "substrate_atoms": 126, "positions_from_the_learned_potential_A": [[-4.24, -2.45, 7.56], [-6.36, -3.67, 9.26], [-6.36, -1.22, 11.28], [-4.24, -2.45, 12.94], [-6.36, -3.67, 14.66], [-6.36, -1.22, 16.37], [-4.24, -2.45, 18.03], [-6.36, -3.67, 20.06], [-6.36, -1.22, 21.77], [-4.24, -2.45, 24.88], [-6.36, -3.67, 26.58], [-6.36, -1.22, 28.61], [-4.24, -2.45, 30.27], [-6.36, -3.67, 31.99], [-6.36, -1.22, 33.7], [-4.22, -2.47, 35.43], [-6.44, -3.65, 37.3], [-6.39, -1.21, 39.09], [-6.36, 1.23, 7.56], [-8.48, 0.0, 9.26], [-8.48, 2.45, 11.28], [-6.36, 1.22, 12.94], [-8.49, -0.0, 14.66], [-8.49, 2.45, 16.37], [-6.36, 1.22, 18.03], [-8.49, -0.0, 20.06], [-8.49, 2.45, 21.77], [-6.36, 1.22, 24.88], [-8.49, -0.0, 26.58], [-8.49, 2.45, 28.61], [-6.36, 1.22, 30.27], [-8.49, -0.0, 31.99], [-8.49, 2.45, 33.7], [-6.44, 1.23, 35.46], [-8.54, -0.01, 37.4], [-8.34, 2.4, 39.23], [-2.12, 1.23, 7.56], [-4.24, 0.0, 9.26], [-4.24, 2.45, 11.28], [-2.12, 1.22, 12.94], [-4.24, -0.0, 14.66], [-4.24, 2.45, 16.37], [-2.12, 1.22, 18.03], [-4.24, -0.0, 20.06], [-4.24, 2.45, 21.77], [-2.12, 1.22, 24.88], [-4.24, -0.0, 26.58], [-4.24, 2.45, 28.61], [-2.12, 1.22, 30.27], [-4.24, -0.0, 31.99], [-4.24, 2.45, 33.7], [-2.09, 1.25, 35.45], [-4.23, 0.02, 37.31], [-4.17, 2.43, 39.15], [-4.24, 4.9, 7.56], [-6.36, 3.68, 9.26], [-6.36, 6.13, 11.28], [-4.24, 4.9, 12.94], [-6.36, 3.67, 14.66], [-6.36, 6.12, 16.37], [-4.24, 4.9, 18.03], [-6.36, 3.67, 20.06], [-6.36, 6.12, 21.77], [-4.24, 4.9, 24.88], [-6.36, 3.67, 26.58], [-6.36, 6.12, 28.61], [-4.24, 4.9, 30.27], [-6.36, 3.67, 31.99], [-6.36, 6.12, 33.7], [-4.26, 4.87, 35.42], [-6.31, 3.73, 37.35], [-6.48, 6.3, 39.17], [-8.48, 4.9, 7.56], [-10.6, 3.68, 9.26], [-8.48, -4.9, 11.28], [-8.49, 4.9, 12.94], [0.0, 0.0, 14.66], [-8.49, -4.9, 16.37], [-8.49, 4.9, 18.03], [0.0, 0.0, 20.06], [-8.49, -4.9, 21.77], [-8.49, 4.9, 24.88], [0.0, 0.0, 26.58], [-8.49, -4.9, 28.61], [-8.49, 4.9, 30.27], [0.0, 0.0, 31.99], [-8.49, -4.9, 33.7], [-8.47, 4.9, 35.4], [-10.56, 3.58, 37.32], [-8.49, -4.99, 39.15], [-8.48, -2.45, 7.56], [-2.12, 3.68, 9.26], [-2.12, 6.13, 11.28], [-8.49, -2.45, 12.94], [-2.12, 3.67, 14.66], [-2.12, 6.12, 16.37], [-8.49, -2.45, 18.03], [-2.12, 3.67, 20.06], [-2.12, 6.12, 21.77], [-8.49, -2.45, 24.88], [-2.12, 3.67, 26.58], [-2.12, 6.12, 28.61], [-8.49, -2.45, 30.27], [-2.12, 3.67, 31.99], [-2.12, 6.12, 33.7], [-8.49, -2.44, 35.4], [-2.1, 3.68, 37.38], [-2.22, 6.11, 39.37], [-2.12, 8.58, 7.56], [-4.24, 7.35, 9.26], [-2.12, -1.22, 11.28], [-2.12, 8.57, 12.94], [-4.24, 7.35, 14.66], [-2.12, -1.22, 16.37], [-2.12, 8.57, 18.03], [-4.24, 7.35, 20.06], [-2.12, -1.22, 21.77], [-2.12, 8.57, 24.88], [-4.24, 7.35, 26.58], [-2.12, -1.22, 28.61], [-2.12, 8.57, 30.27], [-4.24, 7.35, 31.99], [-2.12, -1.22, 33.7], [-2.15, 8.58, 35.4], [-4.27, 7.32, 37.36], [-2.12, -1.23, 39.05], [-4.53, 8.59, 52.85], [-7.16, -3.35, 52.92], [-6.66, 6.76, 52.92], [-5.07, -1.54, 52.92], [-5.59, -3.05, 50.69], [-2.93, 8.89, 50.66], [-3.47, -1.21, 50.66], [-5.06, 7.05, 50.66], [-9.83, 1.85, 48.39], [-3.99, -2.74, 48.39], [-3.46, 7.36, 48.39], [-6.12, -4.58, 48.39], [-4.52, 8.59, 46.09], [-7.18, -3.36, 46.09], [-6.65, 6.75, 46.09], [-5.06, -1.52, 46.09], [-5.56, -3.07, 43.78], [-2.95, 8.9, 43.84], [-3.49, -1.22, 43.8], [-5.05, 7.07, 43.81], [-5.55, 5.47, 41.73], [-4.0, -2.76, 41.45], [-6.67, -1.81, 41.59], [-1.89, -0.93, 41.59], [-7.71, -0.6, 52.85], [-3.98, 5.83, 52.92], [-1.36, 4.93, 52.92], [-1.89, 7.65, 52.92], [-2.41, 6.13, 50.69], [-6.12, -0.29, 50.66], [-8.77, 0.63, 50.66], [-8.24, -2.13, 50.66], [-4.52, 0.01, 48.39], [-9.3, -0.91, 48.39], [-6.65, -1.83, 48.39], [-2.93, 4.61, 48.39], [-7.71, -0.6, 46.09], [-3.99, 5.83, 46.09], [-1.34, 4.91, 46.09], [-1.87, 7.67, 46.09], [-2.41, 6.14, 43.79], [-6.11, -0.27, 43.81], [-8.77, 0.63, 43.82], [-8.22, -2.12, 43.85], [-8.76, -3.62, 41.69], [-9.26, -0.89, 41.57], [-3.47, 7.37, 41.5], [-7.18, 0.95, 41.45], [-3.47, 3.08, 52.85], [-8.22, 2.16, 52.92], [-5.6, 1.25, 52.92], [-6.13, 3.97, 52.92], [-6.65, 2.46, 50.69], [-1.87, 3.38, 50.66], [-4.53, 4.3, 50.66], [-4.0, 1.54, 50.66], [-8.77, -3.66, 48.39], [-5.06, 2.77, 48.39], [-2.4, 1.85, 48.39], [-7.18, 0.93, 48.39], [-3.46, 3.07, 46.09], [-8.24, 2.16, 46.09], [-5.59, 1.24, 46.09], [-6.12, 3.99, 46.09], [-6.67, 2.45, 43.8], [-1.87, 3.38, 43.81], [-4.51, 4.28, 43.85], [-3.98, 1.53, 43.82], [-4.53, 0.01, 41.58], [-5.05, 2.78, 41.59], [-7.72, 3.71, 41.53], [-2.94, 4.58, 41.51], [-8.78, 4.91, 52.85], [-2.92, 0.32, 52.92], [-2.42, 10.44, 52.92], [-0.82, 2.13, 52.92], [-1.35, 0.62, 50.69], [-7.18, 5.22, 50.66], [-7.71, -4.89, 50.66], [-9.3, 3.38, 50.66], [-5.59, 5.52, 48.39], [-8.24, -6.42, 48.39], [-7.71, 3.69, 48.39], [-1.87, -0.91, 48.39], [-8.77, 4.91, 46.09], [-2.93, 0.32, 46.09], [-2.4, 10.42, 46.09], [-0.81, 2.16, 46.09], [-1.35, 0.65, 43.8], [-7.19, 5.2, 43.82], [-7.68, -4.88, 43.81], [-9.32, 3.4, 43.82], [-9.88, 1.85, 41.67], [-8.24, -6.41, 41.51], [-2.41, 1.85, 41.45], [-6.11, -4.6, 41.46]], "relaxed_positions_A": [[-4.24, -2.45, 7.56], [-6.36, -3.67, 9.26], [-6.36, -1.22, 11.28], [-4.24, -2.45, 12.94], [-6.36, -3.67, 14.66], [-6.36, -1.22, 16.37], [-4.24, -2.45, 18.03], [-6.36, -3.67, 20.06], [-6.36, -1.22, 21.77], [-4.24, -2.45, 24.88], [-6.36, -3.67, 26.58], [-6.36, -1.22, 28.61], [-4.24, -2.45, 30.27], [-6.36, -3.67, 31.99], [-6.36, -1.22, 33.7], [-4.25, -2.47, 35.37], [-6.45, -3.64, 37.3], [-6.37, -1.19, 39.1], [-6.36, 1.23, 7.56], [-8.48, 0.0, 9.26], [-8.48, 2.45, 11.28], [-6.36, 1.22, 12.94], [-8.49, 0.0, 14.66], [-8.49, 2.45, 16.37], [-6.36, 1.22, 18.03], [-8.49, 0.0, 20.06], [-8.49, 2.45, 21.77], [-6.36, 1.22, 24.88], [-8.49, 0.0, 26.58], [-8.49, 2.45, 28.61], [-6.36, 1.22, 30.27], [-8.49, 0.0, 31.99], [-8.49, 2.45, 33.7], [-6.42, 1.26, 35.42], [-8.56, -0.0, 37.47], [-8.28, 2.4, 39.27], [-2.12, 1.23, 7.56], [-4.24, 0.0, 9.26], [-4.24, 2.45, 11.28], [-2.12, 1.22, 12.94], [-4.24, 0.0, 14.66], [-4.24, 2.45, 16.37], [-2.12, 1.22, 18.03], [-4.24, 0.0, 20.06], [-4.24, 2.45, 21.77], [-2.12, 1.22, 24.88], [-4.24, 0.0, 26.58], [-4.24, 2.45, 28.61], [-2.12, 1.22, 30.27], [-4.24, 0.0, 31.99], [-4.24, 2.45, 33.7], [-2.08, 1.25, 35.4], [-4.23, 0.05, 37.32], [-4.14, 2.43, 39.17], [-4.24, 4.9, 7.56], [-6.36, 3.68, 9.26], [-6.36, 6.13, 11.28], [-4.24, 4.9, 12.94], [-6.36, 3.67, 14.66], [-6.36, 6.12, 16.37], [-4.24, 4.9, 18.03], [-6.36, 3.67, 20.06], [-6.36, 6.12, 21.77], [-4.24, 4.9, 24.88], [-6.36, 3.67, 26.58], [-6.36, 6.12, 28.61], [-4.24, 4.9, 30.27], [-6.36, 3.67, 31.99], [-6.36, 6.12, 33.7], [-4.23, 4.87, 35.38], [-6.27, 3.73, 37.36], [-6.51, 6.37, 39.22], [-8.48, 4.9, 7.56], [-10.6, 3.68, 9.26], [-8.48, -4.9, 11.28], [-8.49, 4.9, 12.94], [0.0, 0.0, 14.66], [-8.49, -4.9, 16.37], [-8.49, 4.9, 18.03], [0.0, 0.0, 20.06], [-8.49, -4.9, 21.77], [-8.49, 4.9, 24.88], [0.0, 0.0, 26.58], [-8.49, -4.9, 28.61], [-8.49, 4.9, 30.27], [0.0, 0.0, 31.99], [-8.49, -4.9, 33.7], [-8.46, 4.89, 35.35], [-10.55, 3.57, 37.34], [-8.47, -5.02, 39.17], [-8.48, -2.45, 7.56], [-2.12, 3.68, 9.26], [-2.12, 6.13, 11.28], [-8.49, -2.45, 12.94], [-2.12, 3.67, 14.66], [-2.12, 6.12, 16.37], [-8.49, -2.45, 18.03], [-2.12, 3.67, 20.06], [-2.12, 6.12, 21.77], [-8.49, -2.45, 24.88], [-2.12, 3.67, 26.58], [-2.12, 6.12, 28.61], [-8.49, -2.45, 30.27], [-2.12, 3.67, 31.99], [-2.12, 6.12, 33.7], [-8.49, -2.42, 35.37], [-2.07, 3.68, 37.42], [-2.25, 6.1, 39.39], [-2.12, 8.58, 7.56], [-4.24, 7.35, 9.26], [-2.12, -1.22, 11.28], [-2.12, 8.57, 12.94], [-4.24, 7.35, 14.66], [-2.12, -1.22, 16.37], [-2.12, 8.57, 18.03], [-4.24, 7.35, 20.06], [-2.12, -1.22, 21.77], [-2.12, 8.57, 24.88], [-4.24, 7.35, 26.58], [-2.12, -1.22, 28.61], [-2.12, 8.57, 30.27], [-4.24, 7.35, 31.99], [-2.12, -1.22, 33.7], [-2.15, 8.58, 35.38], [-4.28, 7.32, 37.41], [-2.13, -1.23, 39.06], [-4.55, 8.58, 52.86], [-7.17, -3.37, 52.94], [-6.68, 6.75, 52.94], [-5.08, -1.55, 52.94], [-5.6, -3.07, 50.71], [-2.95, 8.88, 50.68], [-3.48, -1.22, 50.68], [-5.07, 7.04, 50.68], [-9.84, 1.84, 48.4], [-4.01, -2.76, 48.4], [-3.48, 7.35, 48.4], [-6.13, -4.59, 48.4], [-4.54, 8.57, 46.11], [-7.19, -3.37, 46.11], [-6.66, 6.74, 46.11], [-5.07, -1.53, 46.11], [-5.57, -3.07, 43.82], [-2.96, 8.88, 43.84], [-3.5, -1.23, 43.8], [-5.06, 7.06, 43.81], [-5.56, 5.46, 41.77], [-4.01, -2.78, 41.44], [-6.68, -1.83, 41.58], [-1.9, -0.95, 41.59], [-7.73, -0.61, 52.86], [-3.99, 5.82, 52.94], [-1.37, 4.91, 52.94], [-1.9, 7.63, 52.94], [-2.42, 6.12, 50.71], [-6.13, -0.31, 50.68], [-8.79, 0.61, 50.68], [-8.26, -2.15, 50.68], [-4.54, -0.0, 48.4], [-9.31, -0.92, 48.4], [-6.66, -1.84, 48.4], [-2.95, 4.59, 48.4], [-7.72, -0.61, 46.11], [-4.01, 5.82, 46.11], [-1.36, 4.9, 46.11], [-1.89, 7.66, 46.11], [-2.42, 6.12, 43.83], [-6.13, -0.28, 43.8], [-8.77, 0.62, 43.81], [-8.23, -2.13, 43.85], [-8.78, -3.64, 41.73], [-9.28, -0.92, 41.57], [-3.47, 7.35, 41.51], [-7.2, 0.94, 41.44], [-3.48, 3.06, 52.86], [-8.23, 2.15, 52.94], [-5.62, 1.24, 52.94], [-6.14, 3.96, 52.94], [-6.66, 2.45, 50.71], [-1.89, 3.37, 50.68], [-4.54, 4.29, 50.68], [-4.01, 1.53, 50.68], [-8.78, -3.68, 48.4], [-5.07, 2.76, 48.4], [-2.42, 1.84, 48.4], [-7.19, 0.92, 48.4], [-3.48, 3.06, 46.11], [-8.25, 2.14, 46.11], [-5.6, 1.22, 46.11], [-6.13, 3.98, 46.11], [-6.68, 2.44, 43.84], [-1.89, 3.36, 43.81], [-4.52, 4.27, 43.86], [-4.0, 1.52, 43.81], [-4.54, 0.0, 41.63], [-5.07, 2.76, 41.59], [-7.72, 3.7, 41.55], [-2.95, 4.58, 41.51], [-8.79, 4.9, 52.86], [-2.93, 0.31, 52.94], [-2.43, 10.43, 52.94], [-0.84, 2.12, 52.94], [-1.36, 0.61, 50.71], [-7.19, 5.21, 50.68], [-7.73, -4.9, 50.68], [-9.32, 3.37, 50.68], [-5.6, 5.51, 48.4], [-8.25, -6.43, 48.4], [-7.72, 3.67, 48.4], [-1.89, -0.92, 48.4], [-8.78, 4.9, 46.11], [-2.95, 0.31, 46.11], [-2.42, 10.41, 46.11], [-0.83, 2.14, 46.11], [-1.36, 0.63, 43.84], [-7.2, 5.2, 43.82], [-7.7, -4.9, 43.81], [-9.33, 3.38, 43.82], [-9.89, 1.84, 41.71], [-8.25, -6.43, 41.52], [-2.43, 1.83, 41.46], [-6.14, -4.61, 41.47]], "largest_force_eV_per_A": 0.021}, "notes_on_the_results": {"warnings": ["The Fermi level has reached r²SCAN's own conduction band, whose carriers hold it back, so the barriers are less sure. The edges are read just behind the relaxed atoms.", "A negative barrier's size isn't reliable, since the edges were corrected after the charge had settled, and the k-mesh misses the band's extremum. It means that there is little or no barrier, and that the other is about the gap."]}, "run_times": ["structure search with the learned potential PET-MAD and D3 (222 atoms): 361 s on 16 vCPUs (AMD EPYC).", "r²SCAN+rVV10 potentials and edges of a bulk crystal in our DFT code (9 atoms): 9 s on 16 vCPUs (AMD EPYC).", "HSE06 band edges of a bulk crystal in our DFT code (9 atoms): 17 s on 16 vCPUs (AMD EPYC).", "r²SCAN+rVV10 relaxation of a slab in our DFT code, 3 runs (96 to 222 atoms): 46 to 1,090 s each on 16 vCPUs (AMD EPYC, Intel Xeon).", "r²SCAN+rVV10 single point of a slab in our DFT code (222 atoms): 1,003 s on 60 vCPUs (Intel Xeon).", "r²SCAN+rVV10 single point of a slab in our DFT code, 2 runs (96 to 126 atoms): 67 to 469 s each on 16 vCPUs (AMD EPYC)."]}